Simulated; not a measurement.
{"material": "perovskite SrTiO₃ with 4 La for Sr and 4 Ga for Ti in 8 formula units, with its cations in a quasi-random order, stress-free", "wanted": "its energy against competing phases", "series": ["perovskite SrTiO₃ with 4 La for Sr and 4 M for Ti in 8 formula units, with its cations in a quasi-random order, stress-free: M changes", "perovskite SrTiO₃ with 4 La for Sr in 8 formula units, made neutral, with its cations in a quasi-random order, stress-free: what makes it neutral changes", "perovskite SrTiO₃ with n times 1 La for Sr and 1 Ga for Ti, with its cations in a quasi-random order, stress-free: the share changes", "perovskite ATiO₃ with 4 La for A and 4 Ga for Ti in 8 formula units, with its cations in a quasi-random order, stress-free: A changes"], "method": "Plane-wave PAW DFT in VASP 6.6.1 (a patched build, r10), at 0 K and without spin, in a neutral periodic cell, Sr₄La₄Ti₄Ga₄O₂₄. It has a cutoff of 600 eV, mostly the GW potentials, a correction for Pulay stress, and 8 k-points, moved a quarter of a step off Γ. Its cations' order is the one in that cell whose pair correlations are nearest to a random alloy's. The learned potential PET-MAD searched for distortions from 34 shaken starts, and PBEsol relaxed its lowest 3 minima and went on from the lowest. As the cell repeats, its added La and Ga atoms form an endless network of sites under 4 Å apart. Each functional relaxed the atoms and the lattice itself, and went on downhill wherever a vibration at Γ was unstable, alone or with a strain, whose stiffness was taken from the learned potential. So only distortions with this cell's period were tried. Each other phase has its own search and relaxations, in a cell and on a k-mesh of its own. HSE06's energies are for the r²SCAN+rVV10 structures, as PBEsol's on a fine k-mesh plus the hybrid's change from it on a coarse one.", "definitions": "A formula unit is that of the undoped host, SrTiO₃, with its share of any added or missing atoms. Energies have no zero-point or thermal part, and no surfaces. A cell's framework is the bonds of the cations on Ti's sites, up to 1.3 times each one's mean length. The cell counts as its phase while it keeps most of the ideal framework's bonds, gains few others, and keeps roughly its shape, so it may be tilted, distorted, or rebuilt around a dopant. Coordinations are Hoppe's effective ones. Other compounds of these elements, which weren't tried, may lie lower.", "known_errors": ["These energies have no check against measurements for such oxides.", "In four cases, finer k-meshes moved these energies by up to 1.5 meV per formula unit (6% of that difference), and HSE06's by up to 4 meV (1% of that one).", "A doped cell is one arrangement, and not an average over them. So the arrangement, and the cell's shape, can decide the sign of a change, and of a trend with the share.", "The learned potential slightly favours polar forms. Of the first 135 cells that were searched again from another seed, two ended lower, by 1 and 4 meV per formula unit. "], "a_formula_unit_could_split_into": {"perovskite SrTiO₃": 0.5, "perovskite LaGaO₃": 0.5}, "its energy over the compounds into which it could split, in meV per formula unit": {"r²SCAN+rVV10": 15.6, "PBEsol": 12.3, "LDA": 5.3, "HSE06": 21.4, "methods_agree_on_the_sign": "yes"}, "each_phase_in_r²SCAN+rVV10": {"perovskite": {"space_group": "P1", "a_b_c_A": [3.877, 3.888, 3.906], "volume_per_formula_unit_A3": 58.88, "mean_bond_A_and_coordination": {"Sr": [2.712, 10.4], "La": [2.643, 10.1], "Ti": [1.946, 6.0], "Ga": [1.976, 6.0]}, "framework's_bonds": {"ideal": 48, "lost": 0, "new": 0}, "largest_shift_from_an_ideal_site_A": 0.35, "HSE06_gap_eV": 4.1}, "perovskite SrTiO₃": {"space_group": "Cc", "a_b_c_A": [3.899, 3.899, 3.894], "volume_per_formula_unit_A3": 59.2, "mean_bond_A_and_coordination": {"Sr": [2.743, 11.7], "Ti": [1.949, 5.9]}, "framework's_bonds": {"ideal": 24, "lost": 0, "new": 0}, "largest_shift_from_an_ideal_site_A": 0.13, "HSE06_gap_eV": 3.49}, "perovskite LaGaO₃": {"space_group": "Pnma", "a_b_c_A": [3.891, 3.891, 3.883], "volume_per_formula_unit_A3": 58.8, "mean_bond_A_and_coordination": {"La": [2.592, 8.6], "Ga": [1.977, 6.0]}, "framework's_bonds": {"ideal": 24, "lost": 0, "new": 0}, "largest_shift_from_an_ideal_site_A": 0.39, "HSE06_gap_eV": 5.5}}, "run_times": ["a search with the learned potential PET-MAD, 3 runs (20 to 40 atoms): 95 to 256 s each on 16 vCPUs (AMD EPYC).", "PBEsol relaxation in VASP, 4 runs (40 atoms): 369 to 1,202 s each on 32 vCPUs (AMD EPYC).", "PBEsol forces on displaced atoms in VASP, 13 runs (40 atoms): 1,150 to 2,204 s each on 32 vCPUs (AMD EPYC, Intel Xeon).", "r²SCAN+rVV10 relaxation in VASP, 3 runs (40 atoms): 1,267 to 1,986 s each on 32 vCPUs (AMD EPYC, Intel Xeon).", "PBEsol permittivity and Born charges by perturbation theory in VASP, 2 runs (40 atoms): 2,254 to 2,963 s each on 32 vCPUs (Intel Xeon).", "r²SCAN+rVV10 forces on displaced atoms in VASP, 8 runs (40 atoms): 1,223 to 1,886 s each on 32 vCPUs (AMD EPYC, Intel Xeon).", "r²SCAN+rVV10 forces on a crystal that slides across the grid in VASP, 7 runs (20 to 40 atoms): 327 to 2,487 s each on 16 vCPUs (AMD EPYC, Intel Xeon).", "r²SCAN+rVV10 relaxation under constant forces in VASP, 4 runs (40 atoms): 952 to 1,776 s each on 32 vCPUs (AMD EPYC, Intel Xeon).", "r²SCAN+rVV10 levels on a fine mesh in VASP (40 atoms): 997 s on 32 vCPUs (AMD EPYC).", "PBEsol relaxation under constant forces in VASP, 2 runs (40 atoms): 324 to 363 s each on 32 vCPUs (AMD EPYC, Intel Xeon).", "PBEsol levels on a fine mesh in VASP, 2 runs (40 atoms): 581 to 775 s each on 32 vCPUs (AMD EPYC).", "LDA relaxation in VASP (40 atoms): 354 s on 32 vCPUs (AMD EPYC).", "LDA forces on displaced atoms in VASP, 4 runs (40 atoms): 352 to 1,765 s each on 32 vCPUs (AMD EPYC, Intel Xeon).", "LDA permittivity and Born charges by perturbation theory in VASP (40 atoms): 1,805 s on 32 vCPUs (AMD EPYC).", "LDA relaxation under constant forces in VASP, 2 runs (40 atoms): 440 to 441 s each on 32 vCPUs (AMD EPYC).", "LDA levels on a fine mesh in VASP (40 atoms): 893 s on 32 vCPUs (AMD EPYC).", "HSE06 single point in VASP, 3 runs (20 to 40 atoms): 371 to 1,072 s each on 32 vCPUs (AMD EPYC, Intel Xeon).", "dielectric-dependent hybrid single point in VASP (40 atoms): 901 s on 32 vCPUs (AMD EPYC).", "PBEsol relaxation in VASP, 5 runs (20 atoms): 125 to 456 s each on 16 vCPUs (AMD EPYC).", "PBEsol forces on displaced atoms in VASP, 4 runs (20 atoms): 699 to 1,289 s each on 16 vCPUs (AMD EPYC).", "r²SCAN+rVV10 relaxation in VASP, 3 runs (20 atoms): 293 to 1,291 s each on 16 vCPUs (AMD EPYC).", "PBEsol permittivity and Born charges by perturbation theory in VASP, 2 runs (20 atoms): 640 to 1,308 s each on 16 vCPUs (AMD EPYC).", "r²SCAN+rVV10 forces on displaced atoms in VASP, 6 runs (20 atoms): 593 to 1,835 s each on 16 vCPUs (AMD EPYC).", "LDA relaxation in VASP, 2 runs (20 atoms): 128 to 856 s each on 16 vCPUs (AMD EPYC).", "LDA forces on displaced atoms in VASP, 4 runs (20 atoms): 135 to 422 s each on 16 vCPUs (AMD EPYC, Intel Xeon).", "PBEsol levels on a fine mesh in VASP, 2 runs (20 atoms): 176 to 323 s each on 16 vCPUs (AMD EPYC)."]}